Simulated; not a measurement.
{"material": "F-43m SiGe(110) on Pnma Sb₂S₃(100)", "family": "junctions of semiconductors and insulators", "design": {"substrate": "Sb2S3", "film": "SiGe", "fit": 1}, "method": "One abrupt interface between two stoichiometric slabs in vacuum, at 0 K, with the film strained to the substrate. Indices are on the axes of each space group's standard setting. Each crystal was relaxed beforehand in r²SCAN+rVV10 in VASP. The learned potential PET-MAD ranked its faces and endings, and with D3 chose the arrangement, and but for magnetic metals and some other magnets set the film's thinning and inner displacements and each slab's far face, which DFT holds as they are. r²SCAN+rVV10 in our DFT code (PAW, 480 eV, dipole correction) relaxed up to 6 Å on each side of the interface, and the same atoms of each slab alone, for up to three pairs of endings. The values are those of the pair with the highest work of separation less the cost of its two cuts, which is the potential's less what the bare slabs gain in DFT. Band edges are those of the unstrained bulk crystals in HSE06, plus any spin–orbit shift from r²SCAN in VASP, lined up by the atoms' potentials in each slab's middle, and followed to the interface along any field there.", "check_against_measurements": {"summary": "The valence offsets were compared with published measurements on 103 pairs, whatever face was measured, and the conduction offsets on 40, many of them derived from measured gaps. They were 0.91 and 0.93 eV off (root mean square). Half of the valence offsets were within 0.38 eV, but 19 missed by over 1 eV, and the worst by 3.9 eV. Sorted afterwards, those with a face that is said to be made neutral by a partly filled plane, or with a warning of a field, did no better than predicting no change, and those with a gap of over 6 eV were about 1.2 eV off. The work and the dipole are unchecked. About a fifth of the library was added after this comparison: most of its magnets, ordered alloys and semimetals, every crystal of over 24 atoms, and those with Pr, Nd or a noble gas.", "properties": {"valence offset": {"bar": "missed, with a mean error in a change of 0.92 eV, against a bar of 0.35 and 1.76 for predicting no change", "least_change_taken_as_resolved": "0.95 eV"}, "conduction offset": {"bar": "missed, with a mean error in a change of 0.70 eV, against a bar of 0.35 and 1.42 for predicting no change", "least_change_taken_as_resolved": "0.95 eV"}}}, "known_limit": "Our DFT code often warns that a k-mesh, which is shifted off Γ, lacks the crystal's symmetry. For 107 bulk crystals with that warning, the HSE06 gaps were within 0.1 eV of VASP's. Its effect on the slabs is untested.", "warnings": ["Nothing tests how far the two crystals would react in time, or whether this interface could be grown. Other faces, endings or oxygen contents can give very different values."], "caution": "Some of these results are doubtful; see the notes after them.", "substrate": {"formula": "Sb2S3", "space_group": "Pnma", "lattice_lengths_A": [11.443, 3.839, 11.22], "face": "(100)", "cells_in_the_ending": 1, "outer_planes_before_relaxing": "S, SbS at 0.8 Å, SbS at 1.9 Å, SbS at 2.8 Å", "on_the_relaxed_bare_face": "each element's outermost atom lies at a depth of 0.0 Å for S and 0.7 Å for Sb", "hse06_gap_eV": 1.78, "r2scan_rvv10_gap_without_spin_orbit_coupling_eV": 1.47, "spin_orbit_coupling_included": true, "bare_ionisation_energy_eV": 5.78, "bare_electron_affinity_eV": 4.0}, "film": {"formula": "SiGe", "space_group": "F-43m", "lattice_lengths_A": [5.53, 5.53, 5.53], "face": "(110)", "cells_in_the_ending": 1, "outer_planes_before_relaxing": "SiGe, SiGe at 2.0 Å", "on_the_relaxed_bare_face": "each element's outermost atom lies at a depth of 0.0 Å for Ge and 0.8 Å for Si", "note": "The lattice lengths are the unstrained crystal's, and the bare levels the strained film's.", "hse06_gap_eV": 1.01, "r2scan_rvv10_gap_without_spin_orbit_coupling_eV": 0.72, "spin_orbit_coupling_included": true, "bare_ionisation_energy_eV": 5.1, "bare_electron_affinity_eV": 4.1}, "fit": "2 cells of SiGe(110) on 1 of Sb₂S₃(100), with [1-10] along [010], in 43.1 Å² and 92 atoms; the film is strained by +1.4% and −1.8% in the plane and −0.1% along its normal", "values": {"valence_offset_eV": 0.83, "conduction_offset_eV": 0.06, "work_of_separation_J_per_m2": 1.04, "shortest_distance_across_A": 2.14, "interface_dipole_eV": 0.15, "alignment": "between types I and II, as the two conduction edges are nearly level"}, "standard_errors": {}, "definitions": {"valence_offset_eV": "The film's valence edge less the substrate's.", "conduction_offset_eV": "The film's conduction edge less the substrate's.", "work_of_separation_J_per_m2": "The energy to part the interface into two relaxed slabs, with the film still strained.", "shortest_distance_across_A": "The shortest distance between an atom of the substrate and one of the film.", "interface_dipole_eV": "How far joining raises the film's levels against the substrate's, from where a common vacuum level puts them."}, "search": ["the learned potential PET-MAD, with D3's dispersion, relaxed 32 placings, and has a work of separation of 0.99 J/m² for this one", "Sb₂S₃ ends, before relaxing and in one cell of its face, in S, SbS at 0.8 Å, SbS at 1.9 Å, SbS at 2.8 Å", "SiGe ends, before relaxing and in one cell of its face, in SiGe, SiGe at 2.0 Å", "the far face of SiGe, away from the interface, is capped with hydrogen, which the count of atoms includes"], "other_endings": [], "bonding": "shortest distance across 2.14 Å (Si–S, the film's atom first); contacts within 1.17 times their covalent radii and 0.7 Å of both atoms' shortest: Si–S 2.3 per nm² at 2.14 Å, Ge–S 2.3 per nm² at 2.27 Å, Si–Sb 2.3 per nm² at 2.69 Å", "structure": {"cell_A": [[3.839, 0.0, 0.0], [0.0, 11.22, 0.0], [0.0, 0.0, 60.48]], "symbols": "S Sb S S Sb Sb S S Sb S S Sb S S Sb Sb S S Sb S S Sb S S Sb Sb S S Sb S S Sb S S Sb Sb S S Sb S Ge Si Ge Si Ge Si Ge Si Ge Si Ge Si Ge Si Ge Si Ge Si Ge Si Ge Si Ge Si H H Ge Si Ge Si Ge Si Ge Si Ge Si Ge Si Ge Si Ge Si Ge Si Ge Si Ge Si Ge Si H H", "substrate_atoms": 40, "positions_from_the_learned_potential_A": [[0.95, 2.08, 7.23], [2.87, 0.43, 7.92], [2.87, 4.95, 7.97], [0.96, 9.77, 9.05], [0.95, 3.83, 9.16], [2.87, 7.6, 9.91], [2.87, 1.31, 10.19], [0.95, 6.25, 10.95], [0.95, 10.8, 11.29], [2.87, 9.02, 11.96], [0.96, 3.47, 12.96], [2.88, 5.22, 13.62], [2.88, 0.68, 13.89], [0.96, 6.98, 14.74], [0.96, 1.95, 14.98], [2.88, 9.27, 15.64], [2.88, 4.24, 15.88], [0.96, 10.54, 16.73], [0.96, 6.0, 17.0], [2.88, 7.75, 17.65], [0.96, 2.14, 18.69], [2.88, 0.39, 19.34], [2.88, 4.93, 19.61], [0.96, 9.85, 20.46], [0.96, 3.66, 20.7], [2.88, 7.56, 21.36], [2.88, 1.37, 21.6], [0.96, 6.29, 22.45], [0.96, 10.83, 22.72], [2.88, 9.08, 23.38], [0.98, 2.97, 24.29], [2.9, 4.51, 24.77], [2.93, 0.36, 26.02], [0.97, 7.1, 25.82], [1.03, 1.06, 27.53], [2.89, 8.45, 26.75], [2.91, 3.66, 27.17], [0.97, 9.95, 28.58], [0.99, 5.08, 28.29], [2.9, 6.95, 28.94], [1.0, 5.21, 51.99], [2.92, 6.59, 52.0], [2.92, 7.99, 50.08], [1.0, 3.79, 50.08], [1.0, 5.18, 48.12], [2.91, 6.6, 48.13], [2.91, 7.98, 46.18], [0.99, 3.79, 46.18], [0.99, 5.18, 44.22], [2.91, 6.59, 44.22], [2.91, 2.37, 42.27], [0.99, 3.79, 42.27], [0.99, 5.18, 40.32], [2.91, 6.59, 40.32], [2.91, 7.98, 38.36], [0.99, 3.79, 38.36], [0.99, 5.18, 36.41], [2.91, 6.59, 36.41], [2.91, 7.98, 34.47], [0.99, 3.79, 34.46], [0.99, 5.08, 32.44], [2.91, 6.49, 32.58], [2.92, 8.1, 30.87], [0.99, 3.6, 30.52], [1.0, 4.33, 53.25], [2.92, 7.45, 53.22], [1.0, 10.82, 51.99], [2.92, 0.98, 52.0], [2.92, 2.38, 50.08], [1.0, 9.4, 50.08], [1.0, 10.79, 48.12], [2.91, 0.99, 48.13], [2.91, 2.37, 46.18], [0.99, 9.4, 46.18], [0.99, 10.79, 44.22], [2.91, 0.98, 44.22], [2.91, 7.98, 42.27], [0.99, 9.4, 42.27], [0.99, 10.79, 40.32], [2.91, 0.98, 40.32], [2.91, 2.37, 38.36], [0.99, 9.4, 38.36], [0.99, 10.79, 36.41], [2.91, 0.98, 36.41], [2.91, 2.38, 34.46], [0.99, 9.41, 34.43], [0.99, 10.92, 32.55], [2.91, 1.09, 32.44], [2.91, 2.16, 30.28], [1.0, 9.47, 30.67], [1.0, 9.94, 53.25], [2.92, 1.84, 53.22]], "relaxed_positions_A": [[0.95, 2.08, 7.23], [2.87, 0.43, 7.92], [2.87, 4.95, 7.97], [0.96, 9.77, 9.05], [0.95, 3.83, 9.16], [2.87, 7.6, 9.91], [2.87, 1.31, 10.19], [0.95, 6.25, 10.95], [0.95, 10.8, 11.29], [2.87, 9.02, 11.96], [0.96, 3.47, 12.96], [2.88, 5.22, 13.62], [2.88, 0.68, 13.89], [0.96, 6.98, 14.74], [0.96, 1.95, 14.98], [2.88, 9.27, 15.64], [2.88, 4.24, 15.88], [0.96, 10.54, 16.73], [0.96, 6.0, 17.0], [2.88, 7.75, 17.65], [0.96, 2.14, 18.69], [2.88, 0.39, 19.34], [2.88, 4.93, 19.61], [0.96, 9.85, 20.46], [0.96, 3.66, 20.7], [2.88, 7.56, 21.36], [2.88, 1.37, 21.6], [0.96, 6.29, 22.45], [0.96, 10.83, 22.72], [2.88, 9.08, 23.38], [0.98, 2.97, 24.27], [2.9, 4.49, 24.83], [2.95, 0.33, 26.12], [0.97, 7.15, 25.8], [1.09, 1.06, 27.68], [2.89, 8.46, 26.81], [2.9, 3.58, 27.2], [0.96, 9.9, 28.62], [0.98, 5.08, 28.28], [2.9, 6.89, 28.98], [0.99, 5.2, 52.01], [2.91, 6.57, 52.03], [2.91, 7.98, 50.1], [0.99, 3.78, 50.1], [0.99, 5.17, 48.15], [2.91, 6.58, 48.15], [2.9, 7.97, 46.2], [0.99, 3.77, 46.2], [0.98, 5.16, 44.25], [2.9, 6.58, 44.25], [2.9, 2.36, 42.29], [0.99, 3.77, 42.29], [0.98, 5.16, 40.34], [2.9, 6.58, 40.34], [2.9, 7.97, 38.39], [0.99, 3.77, 38.39], [0.98, 5.16, 36.43], [2.9, 6.58, 36.43], [2.9, 7.97, 34.5], [0.99, 3.76, 34.48], [0.98, 5.06, 32.47], [2.9, 6.46, 32.63], [2.92, 8.07, 30.92], [0.98, 3.61, 30.53], [0.99, 4.32, 53.27], [2.91, 7.44, 53.25], [0.99, 10.81, 52.01], [2.91, 0.96, 52.03], [2.91, 2.37, 50.1], [0.99, 9.39, 50.1], [0.99, 10.78, 48.15], [2.91, 0.97, 48.15], [2.9, 2.36, 46.2], [0.99, 9.38, 46.2], [0.98, 10.77, 44.25], [2.9, 0.97, 44.25], [2.9, 7.97, 42.29], [0.99, 9.38, 42.29], [0.98, 10.77, 40.34], [2.9, 0.97, 40.34], [2.9, 2.36, 38.39], [0.99, 9.38, 38.39], [0.98, 10.77, 36.43], [2.9, 0.97, 36.43], [2.91, 2.36, 34.47], [0.98, 9.4, 34.46], [0.98, 10.91, 32.57], [2.9, 1.08, 32.44], [2.89, 2.16, 30.28], [1.0, 9.42, 30.71], [0.99, 9.93, 53.27], [2.91, 1.83, 53.25]], "largest_force_eV_per_A": 0.032}, "notes_on_the_results": {"warnings": ["Alone, the slab of SiGe has states deep in its gap, as a face that isn't fully reconstructed does. Its bare levels, the dipole and the work may therefore be far from a real surface's, and so may the line-up where the crystals hardly bond.", "The joined cell has rearranged, moving an atom of Sb in Sb₂S₃ by 1.5 Å, and another search could end elsewhere."]}, "run_times": ["structure search with the learned potential PET-MAD and D3 (92 atoms): 219 s on 16 vCPUs (AMD EPYC).", "r²SCAN+rVV10 potentials and edges of a bulk crystal in our DFT code, 2 runs (2 to 20 atoms): 3 to 6 s each on 16 vCPUs (AMD EPYC).", "HSE06 band edges of a bulk crystal in our DFT code, 2 runs (2 to 20 atoms): 4 to 18 s each on 16 vCPUs (AMD EPYC).", "r²SCAN+rVV10 relaxation of a slab in our DFT code, 3 runs (40 to 92 atoms): 40 to 195 s each on 16 vCPUs (Intel Xeon).", "r²SCAN+rVV10 single point of a slab in our DFT code, 3 runs (40 to 92 atoms): 45 to 148 s each on 16 vCPUs (Intel Xeon)."]}